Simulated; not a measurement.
{"series": "Paramagnetic pairs with N on a site of O in orthorhombic Si₂N₂O, at the charge -1", "what_changes": "its partner (a small v is a vacancy)", "about": "These values are gathered from the members' own records, and the series may have further members that aren't given here. A pair of members is compared in the methods that have both. The methods disagree on it if two put it in opposite orders, each by more than any stated margin, and it's otherwise too close to tell if one is within that margin. Signs are counted likewise. A percentage is null where the mean size is within the margin. Agreement between methods doesn't show that they're right.", "quantities": [{"quantity": "the principal hyperfine coupling of ¹⁴N, for the shell and along the axis where it's largest in HSE06, in MHz", "methods_and_checks": ["These are calculated by DFT in VASP, in HSE06, a dielectric-dependent PBE0, r²SCAN and PBEsol, all at HSE06's static structure, with no spin–orbit coupling. Even in the hybrids, a small isotropic part can be off by tens of per cent or more for that reason, as each record's tests on radicals show. Each cell has one k-point. For the same spin density a coupling goes as 1/S. Against measured couplings, HSE06's median error in size was 7% for nuclei other than transition-metal guests' own, which passed our check, and 39% for those, which missed it: d³ and d⁵ ions were too small, and the d⁷ and d⁸ ions of Co, Ni and Cu too large."], "members": [{"member": "B_Si, S = 1/2", "HSE06": 106.0, "DD-PBE0": 108.0, "r²SCAN": 129.0, "PBEsol": 88.5}, {"member": "C_N, S = 1/2", "HSE06": 37.1, "DD-PBE0": 35.3, "r²SCAN": 42.7, "PBEsol": 45.3}, {"member": "H_i, S = 1/2", "note": "never the lowest charge", "HSE06": 108.0, "DD-PBE0": 109.0, "r²SCAN": 114.0, "PBEsol": 105.0}, {"member": "N_O, S = 1/2", "note": "never the lowest charge", "HSE06": 102.0, "DD-PBE0": 105.0, "r²SCAN": 120.0, "PBEsol": 74.7}, {"member": "O_N, S = 1/2", "note": "never the lowest charge", "HSE06": 31.2, "DD-PBE0": 31.2, "r²SCAN": 33.1, "PBEsol": 31.1}], "agreement": {"margin": 1.0, "all methods": {"on_each_member's_sign": {"agree": 5, "disagree": 0}, "on_each_pair's_order": {"agree": 8, "disagree": 2}}, "DD-PBE0 against HSE06": {"on_each_member's_sign": {"agree": 5, "disagree": 0}, "on_each_pair's_order": {"agree": 9, "disagree": 0, "too_close_to_tell": 1}, "mean_difference": 0.84, "mean_absolute_difference_as_percent_of_the_mean_size": 2.0, "mean_absolute_difference_in_changes_between_members_as_percent_of_their_mean_size": 5.2}, "r²SCAN against HSE06": {"on_each_member's_sign": {"agree": 5, "disagree": 0}, "on_each_pair's_order": {"agree": 8, "disagree": 2}, "mean_difference": 10.9, "mean_absolute_difference_as_percent_of_the_mean_size": 14.2, "mean_absolute_difference_in_changes_between_members_as_percent_of_their_mean_size": 24.5}, "PBEsol against HSE06": {"on_each_member's_sign": {"agree": 5, "disagree": 0}, "on_each_pair's_order": {"agree": 10, "disagree": 0}, "mean_difference": -7.94, "mean_absolute_difference_as_percent_of_the_mean_size": 14.6, "mean_absolute_difference_in_changes_between_members_as_percent_of_their_mean_size": 39.7}}}, {"quantity": "the principal hyperfine coupling of ¹⁷O, for the shell and along the axis where it's largest in HSE06, in MHz", "methods_and_checks": ["These are calculated by DFT in VASP, in HSE06, a dielectric-dependent PBE0, r²SCAN and PBEsol, all at HSE06's static structure, with no spin–orbit coupling. Even in the hybrids, a small isotropic part can be off by tens of per cent or more for that reason, as each record's tests on radicals show. Each cell has one k-point. For the same spin density a coupling goes as 1/S. Against measured couplings, HSE06's median error in size was 7% for nuclei other than transition-metal guests' own, which passed our check, and 39% for those, which missed it: d³ and d⁵ ions were too small, and the d⁷ and d⁸ ions of Co, Ni and Cu too large."], "members": [{"member": "B_Si, S = 1/2", "HSE06": -3.78, "DD-PBE0": -3.48, "r²SCAN": -4.77, "PBEsol": -5.7}, {"member": "C_N, S = 1/2", "HSE06": -13.6, "DD-PBE0": -13.7, "r²SCAN": -15.0, "PBEsol": -13.2}, {"member": "H_i, S = 1/2", "note": "never the lowest charge", "HSE06": -36.0, "DD-PBE0": -36.3, "r²SCAN": -36.9, "PBEsol": -37.0}, {"member": "N_O, S = 1/2", "note": "never the lowest charge", "HSE06": -3.24, "DD-PBE0": -2.95, "r²SCAN": -4.17, "PBEsol": -4.47}, {"member": "O_N, S = 1/2", "note": "never the lowest charge", "HSE06": -65.4, "DD-PBE0": -66.3, "r²SCAN": -70.6, "PBEsol": -61.4}], "agreement": {"margin": 1.0, "all methods": {"on_each_member's_sign": {"agree": 5, "disagree": 0}, "on_each_pair's_order": {"agree": 9, "disagree": 0, "too_close_to_tell": 1}}, "DD-PBE0 against HSE06": {"on_each_member's_sign": {"agree": 5, "disagree": 0}, "on_each_pair's_order": {"agree": 9, "disagree": 0, "too_close_to_tell": 1}, "mean_difference": -0.142, "mean_absolute_difference_as_percent_of_the_mean_size": 1.5, "mean_absolute_difference_in_changes_between_members_as_percent_of_their_mean_size": 1.9}, "r²SCAN against HSE06": {"on_each_member's_sign": {"agree": 5, "disagree": 0}, "on_each_pair's_order": {"agree": 9, "disagree": 0, "too_close_to_tell": 1}, "mean_difference": -1.88, "mean_absolute_difference_as_percent_of_the_mean_size": 7.7, "mean_absolute_difference_in_changes_between_members_as_percent_of_their_mean_size": 5.8}, "PBEsol against HSE06": {"on_each_member's_sign": {"agree": 5, "disagree": 0}, "on_each_pair's_order": {"agree": 9, "disagree": 0, "too_close_to_tell": 1}, "mean_difference": 0.05, "mean_absolute_difference_as_percent_of_the_mean_size": 7.0, "mean_absolute_difference_in_changes_between_members_as_percent_of_their_mean_size": 8.6}}}, {"quantity": "the principal hyperfine coupling of ²⁹Si, for the shell and along the axis where it's largest in HSE06, in MHz", "methods_and_checks": ["These are calculated by DFT in VASP, in HSE06, a dielectric-dependent PBE0, r²SCAN and PBEsol, all at HSE06's static structure, with no spin–orbit coupling. Even in the hybrids, a small isotropic part can be off by tens of per cent or more for that reason, as each record's tests on radicals show. Each cell has one k-point. For the same spin density a coupling goes as 1/S. Against measured couplings, HSE06's median error in size was 7% for nuclei other than transition-metal guests' own, which passed our check, and 39% for those, which missed it: d³ and d⁵ ions were too small, and the d⁷ and d⁸ ions of Co, Ni and Cu too large."], "members": [{"member": "B_Si, S = 1/2", "HSE06": 40.1, "DD-PBE0": 41.8, "r²SCAN": 40.9, "PBEsol": 33.0}, {"member": "C_N, S = 1/2", "HSE06": 39.9, "DD-PBE0": 41.7, "r²SCAN": 39.8, "PBEsol": 31.0}, {"member": "H_i, S = 1/2", "note": "never the lowest charge", "HSE06": -124.0, "DD-PBE0": -121.0, "r²SCAN": -137.0, "PBEsol": -122.0}, {"member": "N_O, S = 1/2", "note": "never the lowest charge", "HSE06": 34.4, "DD-PBE0": 35.9, "r²SCAN": 34.9, "PBEsol": 25.1}, {"member": "O_N, S = 1/2", "note": "never the lowest charge", "HSE06": -1075.0, "DD-PBE0": -1084.0, "r²SCAN": -1089.0, "PBEsol": -1028.0}], "agreement": {"margin": 1.0, "all methods": {"on_each_member's_sign": {"agree": 5, "disagree": 0}, "on_each_pair's_order": {"agree": 9, "disagree": 0, "too_close_to_tell": 1}}, "DD-PBE0 against HSE06": {"on_each_member's_sign": {"agree": 5, "disagree": 0}, "on_each_pair's_order": {"agree": 9, "disagree": 0, "too_close_to_tell": 1}, "mean_difference": -0.2, "mean_absolute_difference_as_percent_of_the_mean_size": 1.3, "mean_absolute_difference_in_changes_between_members_as_percent_of_their_mean_size": 1.0}, "r²SCAN against HSE06": {"on_each_member's_sign": {"agree": 5, "disagree": 0}, "on_each_pair's_order": {"agree": 9, "disagree": 0, "too_close_to_tell": 1}, "mean_difference": -5.16, "mean_absolute_difference_as_percent_of_the_mean_size": 2.2, "mean_absolute_difference_in_changes_between_members_as_percent_of_their_mean_size": 1.8}, "PBEsol against HSE06": {"on_each_member's_sign": {"agree": 5, "disagree": 0}, "on_each_pair's_order": {"agree": 9, "disagree": 0, "too_close_to_tell": 1}, "mean_difference": 4.74, "mean_absolute_difference_as_percent_of_the_mean_size": 5.7, "mean_absolute_difference_in_changes_between_members_as_percent_of_their_mean_size": 5.2}}}]}